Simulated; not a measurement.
{"reaction": "MoOF4 + SiH2Cl2 → MoO(SiHCl2)F3 + HF", "what": "Silylation in the gas: the SiHCl2 of SiH2Cl2 takes the place of F on Mo, and that leaves with its H.", "about": "One reaction of two uncharged molecules in the gas. The first is a precursor for atomic layer or chemical vapour deposition, a fragment of one or the product of its earlier exchanges, and the other a co-reactant, etchant, by-product or radical that it may meet. Such reactions run where doses overlap, and are only analogues of those on a surface. The reaction was listed by rule, so the same pair may react faster in another way, and its molecules may never have been made. Each is taken as a monomer, though some, such as BH3 and many of Al's, dimerise. Formulas show which atoms are joined, and no multiple bonds.", "method": {"program": "PySCF 2.15.1, in Gaussian basis sets with density fitting. Elements beyond Kr have scalar-relativistic core potentials, and lighter ones no relativity.", "search": "The learned potential OrbMol-v2 searched each molecule's shapes, conformers and spins. It sought the path from random guesses with the bonds half made, and by drawing the free molecules together, and followed each saddle down on both sides. Isomers of one complex are taken to interconvert freely.", "structures": "The lowest few forms of each molecule and the lowest path's saddles were relaxed in ωB97X-D3(BJ), in def2-TZVP with def2-SVP on C and H. So were that path's intermediates, and the reactants' complex and the deepest one where the potential binds them by over 34 kJ/mol, in one whole spin. That functional also gave the harmonic vibrations (by finite differences), the dipoles, the Mayer bond orders and the Hirshfeld charges, whose free atoms are spherical, spin-restricted Hartree–Fock ones. A structure that is marked as repeated is ωB97X-V's instead, as are its vibrations.", "energies": "Single points on those structures in def2-TZVPD, with no counterpoise correction. ωB97M-V is the main method, and each molecule has the spin that is lowest in it. Open shells are unrestricted, and so is a singlet saddle, pair's complex or molecule with a partly filled d shell, where ωB97X-D3(BJ) finds that lower. Those states were tested for stability only in that functional, from which the others start. The d⁰ molecules of Cr, Ru and Os were tested too, unless a doubt says otherwise, but are taken as open shells only where all four functionals prefer that by 8 kJ/mol or more, since exact exchange favours it. Other singlet molecules are restricted and untested. r²SCAN has no exact exchange, and usually puts barriers too low. Spin–orbit coupling is left out, but for the levels of free O, OH and halogen atoms, which are from separate first-order PBE0 runs in our DFT code.", "CCSD(T)": "On restricted Hartree–Fock orbitals with a frozen core, in def2-TZVPP, plus MP2's change on going to def2-QZVPP. It isn't extrapolated to a complete basis. Transition metals' outer s and p shells, and the d shells of Ga to Br and In to I, are correlated in these valence bases with no counterpoise correction, which overbinds their saddles and complexes (by up to 26 kJ/mol, or 39%, in a few tests in MP2).", "thermal_terms": "Ideal gases at 1 bar, of rigid rotors with unscaled harmonic vibrations, each in one conformer. The entropy of modes under about 100 cm⁻¹ is damped by Grimme's formula. All the methods share these terms.", "rates": "Transition-state theory from the free reactants over each saddle, with Eckart's tunnelling. That is in series with their meeting, as hard spheres 5 Å across, and with the products' parting, by detailed balance with such a meeting (or for a single product, with its falling apart at kT/h). They're forward rates, in the limit of high pressure, with any complex in a steady state. An error of 10 kJ/mol changes one eightfold at 300 °C. The shared entropies' error can be tenfold too, and isn't in the spread."}, "known_errors": ["Against measurements on small molecules, ωB97M-V missed three of our five marks. Its reaction enthalpies are off by 7 kJ/mol on average (8%) in 27 cases with no transition metal, which passed, and by 20 (24%) in 14 with one, which missed. Its 16 rates of abstraction are off threefold on average, which passed. Its 12 other rates are off twentyfold, and their changes between like cases by 106%, which missed. The worst are its only two of transition metals: Ti(NMe2)4 with NH3 is ten million times too slow, for no known reason, and Fe(CO)4 with H2, which changes spin, 20,000 times too fast. Its 20 activation energies are off by 7 kJ/mol (42%), which missed. In that order CCSD(T), which lacks that Ti case, is off by 6%, 16%, elevenfold, eightfold and 21%. Four more cases have no calculated rate. Nearly all the rates are of silanes and germanes, and none is of Mo, W, Ru, Rh or Ir, nor of an exchange between centres, a silylation, an addition to an oxo or a transfer of O.", "In 47 random cases with a rate, most of them small, a separate search from other random starts gave one over ten times higher in 1 (2%), by 300,000 times, and over ten times lower in 2.", "DFT refines only the potential's lowest saddle for a stage, unless that fails. "], "molecules": {"MoOF4": {"spin": "singlet", "reacting_bonds": ["Mo–F 1.84 Å, order 0.90"], "charges_e": ["Mo +1.13"], "dipole_D": 0.24, "symmetry_number": 4}, "SiH2Cl2": {"spin": "singlet", "reacting_bonds": ["H–Si 1.47 Å, order 0.94"], "dipole_D": 1.23, "symmetry_number": 2}, "MoO(SiHCl2)F3": {"spin": "singlet", "reacting_bonds": ["Mo–Si 2.53 Å, order 0.88"], "charges_e": ["Mo +0.91"], "dipole_D": 1.06, "symmetry_number": 1}, "HF": {"spin": "singlet", "reacting_bonds": ["H–F 0.93 Å, order 0.97"], "dipole_D": 1.9, "symmetry_number": 1}}, "reaction_enthalpy_at_298_K_kJ_mol": {"ωB97M-V": 89.2, "PW6B95-D3(BJ)": 86.5, "PBE0-D3(BJ)": 84.3, "r²SCAN-D4": 113.1, "CCSD(T)": 86.3, "range": "28.8 kJ/mol, 31% of their mean size", "signs": "agree"}, "of_which_zero_point_kJ_mol": -2.3, "reaction_entropy_at_298_K_J_mol_K": -3.8, "ωB97M-V_reaction_free_energy_at_1_bar_kJ_mol": {"100 °C": 91.3, "200 °C": 92.4, "300 °C": 93.4, "400 °C": 94.4}, "paths": [{"whole_spin": "singlet", "tries": 192, "path": "The lowest found. A lower one may exist.", "stages": [{"repeated": "So it was repeated in ωB97X-V, which gave any structure and vibrations here. ", "saddle_between": "the reactants' complex and the products' complex, by descents in DFT", "imaginary_mode_cm-1": "1268i", "enthalpy_over_the_free_reactants_at_298_K_kJ_mol": {"ωB97M-V": 199.9, "PW6B95-D3(BJ)": 190.9, "PBE0-D3(BJ)": 179.8, "r²SCAN-D4": 180.7, "CCSD(T)": 193.0, "range": "20.1 kJ/mol, 11% of their mean size", "signs": "agree"}, "of_which_zero_point_kJ_mol": -4.9, "entropy_at_298_K_J_mol_K": -151.8, "parting": ["Mo–F 2.13 Å, order 0.40", "H–Si 1.81 Å, order 0.32"], "forming": ["Mo–Si 2.88 Å, order 0.56", "H–F 1.24 Å, order 0.35"], "other_bonds_between_the_two": ["Mo–H 1.96 Å, order 0.22"], "charge_on_the_first_reactants_atoms_e": -0.08, "structure_Å": "Mo 0.00 0.00 0.00; F 1.00 -1.54 0.07; F 1.09 0.98 1.08; F -0.97 -0.98 1.63; F -1.48 1.06 0.18; O 0.29 0.34 -1.58; Cl -2.74 -3.44 -0.19; Si -1.83 -1.89 -1.15; H -1.35 -1.32 0.50; H -0.89 -2.44 -2.15; Cl -3.21 -0.72 -2.07"}], "lowest_complexes_found": [{"what": "the products' complex", "enthalpy_over_the_free_reactants_at_298_K_kJ_mol": {"ωB97M-V": 62.4, "PW6B95-D3(BJ)": 61.7, "PBE0-D3(BJ)": 58.7, "r²SCAN-D4": 78.7, "range": "20.0 kJ/mol, 31% of their mean size", "signs": "agree"}, "entropy_at_298_K_J_mol_K": -139.9, "parting": ["Mo–F 2.49 Å, order 0.22", "H–Si 2.87 Å, order 0.00"], "forming": ["Mo–Si 2.57 Å, order 0.88", "H–F 0.95 Å, order 0.87"], "charge_on_the_first_reactants_atoms_e": -0.17}]}], "rates": {"°C": [100, 200, 300, 400], "log10_rate_constant_cm3_per_molecule_and_s": {"ωB97M-V": [-41.9, -36.1, -32.2, -29.5], "PW6B95-D3(BJ)": [-40.6, -35.1, -31.4, -28.8], "PBE0-D3(BJ)": [-39.1, -33.9, -30.4, -27.9], "r²SCAN-D4": [-39.2, -34.0, -30.5, -28.0], "CCSD(T)": [-40.9, -35.3, -31.6, -29.0], "range": [2.8, 2.2, 1.8, 1.6]}, "ωB97M-V_log10_chance_per_collision": [-32.3, -26.6, -22.8, -20.1], "ωB97M-V_limited_at_300_°C_by": "a saddle", "ωB97M-V_tunnelling_factor_at_the_highest_saddle": [3.5, 2.0, 1.6, 1.4]}, "run_times": ["search over shapes, conformers and spins, with the learned potential OrbMol-v2, 4 runs (2 to 9 atoms): 12 to 30 s each on 4 vCPUs (AMD EPYC, Intel Xeon).", "ωB97X-D3(BJ) relaxations and vibrations, and single points in four functionals, in PySCF, 2 runs (6 to 9 atoms): 175 to 840 s each on 8 vCPUs (AMD EPYC).", "ωB97X-D3(BJ) relaxations and vibrations, and single points in four functionals, in PySCF, 2 runs (2 to 5 atoms): 10 to 66 s each on 4 vCPUs (AMD EPYC).", "search for a reaction's path, with the learned potential OrbMol-v2, 2 runs (11 atoms): 189 to 314 s each on 16 vCPUs (AMD EPYC).", "ωB97X-D3(BJ) saddle search and vibrations, and single points in four functionals, in PySCF (11 atoms): 2,355 s on 16 vCPUs (Intel Xeon).", "ωB97X-V saddle search and vibrations, and single points in four functionals, in PySCF (11 atoms): 3,087 s on 32 vCPUs (AMD EPYC).", "ωB97X-D3(BJ) relaxation of a complex, its vibrations, and single points in four functionals, in PySCF (11 atoms): 924 s on 16 vCPUs (Intel Xeon).", "CCSD(T) in a triple-zeta basis, and MP2 in that and a quadruple-zeta one, in PySCF (11 atoms): 2,055 s on 32 vCPUs (AMD EPYC).", "CCSD(T) in a triple-zeta basis, and MP2 in that and a quadruple-zeta one, in PySCF (6 atoms): 485 s on 8 vCPUs (AMD EPYC).", "CCSD(T) in a triple-zeta basis, and MP2 in that and a quadruple-zeta one, in PySCF, 2 runs (2 to 5 atoms): 4 to 63 s each on 4 vCPUs (AMD EPYC).", "CCSD(T) in a triple-zeta basis, and MP2 in that and a quadruple-zeta one, in PySCF (9 atoms): 1,973 s on 16 vCPUs (AMD EPYC)."]}